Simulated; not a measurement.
{"series": "Adsorption of the compounds M(NMe2)4 on hydroxylated monoclinic HfO₂(-111), with 2.3 terminal OH and 2.3 bridging OH per nm²", "what_changes": "the central atom M", "about": "These values are gathered from the members' own records, and the series may have further members that aren't given here. A pair of members is compared in the methods that have both. The methods disagree on it if two put it in opposite orders, each by more than any stated margin, and it's otherwise too close to tell if one is within that margin. Signs are counted likewise. A percentage is null where the mean size is within the margin. Agreement between methods doesn't show that they're right.", "quantities": [{"quantity": "adsorption energy, in eV", "methods_and_checks": ["Plane-wave PAW DFT, with one adsorbate in a periodic slab's cell. A learned potential proposed the poses, r²SCAN+rVV10 relaxed the best, and the other functionals took its lowest structure, which they relaxed again on metals and left as it was elsewhere, so another form may be lower in them. Each value is for the lowest structure found in which the adsorbate stays whole, counted from the clean slab and the free adsorbate, and is negative for binding. A member that reacted in every start, or in effect in its lowest structure, is missing. Reactions weren't searched for and no barrier was calculated, so a member with no remark on a lower product may be only metastable too. Members can also differ in their cell, as each one's coverage shows, and unlike surfaces in their slab's thickness and in how fully they're ended."], "members": [{"member": "Zr(NMe2)4", "note": "0.8 per nm²; Zr bonded to the surface's O at 2.17 Å, hydrogen-bonded; the search also met a lower product of a reaction, at -4.16 eV in r²SCAN+rVV10; its class is unchecked against measurements", "r²SCAN+rVV10": -3.22, "rev-vdW-DF2": -2.51, "RPBE-D3": -2.45, "HSE06-D3": -3.23, "ωB97M-V": -3.41}, {"member": "Mo(NMe2)4", "note": "0.8 per nm²; N bonded to the surface's Hf at 2.35 Å; its class is unchecked against measurements", "r²SCAN+rVV10": -2.02, "rev-vdW-DF2": -1.08, "RPBE-D3": -1.17, "HSE06-D3": -1.89, "ωB97M-V": -2.09}, {"member": "Sn(NMe2)4", "note": "0.8 per nm²; N bonded to the surface's Hf at 2.38 Å; the search also met a lower product of a reaction, at -2.81 eV in r²SCAN+rVV10; its class is unchecked against measurements", "r²SCAN+rVV10": -2.4, "rev-vdW-DF2": -1.77, "RPBE-D3": -1.81, "HSE06-D3": -2.33, "ωB97M-V": -2.5}, {"member": "Hf(NMe2)4", "note": "0.8 per nm²; Hf bonded to the surface's O at 2.14 Å, hydrogen-bonded; the search also met a lower product of a reaction, at -4.08 eV in r²SCAN+rVV10; its class is unchecked against measurements", "r²SCAN+rVV10": -3.12, "rev-vdW-DF2": -2.4, "RPBE-D3": -2.38, "HSE06-D3": -3.15, "ωB97M-V": -3.34}], "agreement": {"margin": 0.05, "all methods": {"on_each_member's_sign": {"agree": 4, "disagree": 0}, "on_each_pair's_order": {"agree": 6, "disagree": 0}}, "rev-vdW-DF2 against r²SCAN+rVV10": {"on_each_member's_sign": {"agree": 4, "disagree": 0}, "on_each_pair's_order": {"agree": 6, "disagree": 0}, "mean_difference": 0.75, "mean_absolute_difference_as_percent_of_the_mean_size": 27.9, "mean_absolute_difference_in_changes_between_members_as_percent_of_their_mean_size": 21.8}, "RPBE-D3 against r²SCAN+rVV10": {"on_each_member's_sign": {"agree": 4, "disagree": 0}, "on_each_pair's_order": {"agree": 6, "disagree": 0}, "mean_difference": 0.738, "mean_absolute_difference_as_percent_of_the_mean_size": 27.4, "mean_absolute_difference_in_changes_between_members_as_percent_of_their_mean_size": 18.8}, "HSE06-D3 against r²SCAN+rVV10": {"on_each_member's_sign": {"agree": 4, "disagree": 0}, "on_each_pair's_order": {"agree": 6, "disagree": 0}, "mean_difference": 0.04, "mean_absolute_difference_as_percent_of_the_mean_size": 2.2, "mean_absolute_difference_in_changes_between_members_as_percent_of_their_mean_size": 13.0}, "ωB97M-V against r²SCAN+rVV10": {"on_each_member's_sign": {"agree": 4, "disagree": 0}, "on_each_pair's_order": {"agree": 6, "disagree": 0}, "mean_difference": -0.145, "mean_absolute_difference_as_percent_of_the_mean_size": 5.4, "mean_absolute_difference_in_changes_between_members_as_percent_of_their_mean_size": 12.5}}}]}